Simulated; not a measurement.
{"title": "Diffusion of C through Zr, as an interstitial", "series": ["C in elemental metals, between the sites", "Light impurities in Zr, between the sites"], "method": "Plane-wave PAW DFT in VASP 6.6.1, in a neutral periodic cell of the ideal crystal, of fixed size, with no spin–orbit coupling. The supercells have no spin, though PBEsol tested the guest's main structures for a moment. The learned potentials PET-MAD-S 1.6 and PET-OMat-S 1.0 proposed structures and shaped the optimiser's steps, and give none of the values. r²SCAN relaxed them with quicker settings: a coarse 2×2×2 k-mesh, a smearing of 0.2 eV, a cutoff of 400 eV, and softer PAW datasets, some with fewer semicore shells. Those also gave the guest's force constants, by central differences with the host held still. Its final energies are single points at 500 eV, with the recommended or harder datasets, on a 5×5×4 mesh in the coarse mesh's density (Harris's energy), extrapolated from a smearing of 0.1 eV to none. For those each structure was given any symmetry that it had within 0.1 Å, and stretched to those datasets' lattice, which was relaxed at 800 eV. r²SCAN+rVV10, PBEsol and RPBE gave single points at those structures on the coarse mesh, stretched to each one's own lattice (for r²SCAN+rVV10 only to first order, by the pressure), and take r²SCAN's correction for the mesh and its force constants. Each relaxed its own gases and elements.", "search": "Between them the potentials found 9 forms and tried 97 paths. r²SCAN's runs on those that could matter numbered 10 for single points, 1 for relaxations and 2 for searches for saddles. Each new saddle that converged was followed down to its ends. Twenty random cases were searched again, harder and from another seed but with the same potentials. They gave no path that was over 0.02 eV (1%) lower. The guest may push out a host atom that stays near, but the crystal has no other defect. In a real film, grain boundaries are often much faster than the lattice.", "definitions": "A migration barrier is the highest saddle of the lowest path found on which the guest can travel without end in those directions, over its lowest form. Directions are on the conventional cell's three axes. The diffusivity is a lone interstitial's, from harmonic transition-state theory for each hop found, summed over the crystal's network of them. It counts only the guest's own vibrations, and leaves out the host's, tunnelling, recrossing, expansion, melting and changes of phase. The theory fails where a barrier is under a few kT, and an error of 0.1 eV is 0.75 decades at 400 °C. The activation energy and D₀ are those of the tangent to ln D against 1/kT. The permeability is the interstitials' steady flux times a film's thickness, with 1 bar of each named gas on one side and no guest on the other. It assumes a dilute solution, surfaces in equilibrium with the gases, and that no compound of the guest forms, so under a reactive gas it's only a coefficient, to be scaled down to the guest's real activity. A relaxation volume is the defect's swelling of the crystal at a fixed shape: the rise in the cell's pressure times its volume, over the bulk modulus for an even scaling of the perfect crystal. A free crystal's can differ much where the crystal is anisotropic or its atoms shift under pressure, and a small one even in sign. The strain energy is roughly what the even swelling would release, and hasn't been taken off.", "known_errors": "The main method was set against measurements of B, C, N or O in metals, few of which are the metals of chips: 17 activation energies were off by 11% on average (0.16 eV, at worst 0.59, and 8 too high), and their changes between hosts by 43%, with the right sign in 26 of the 27 large ones; 14 diffusivities were off by 1.3 decades on average (at worst 2.8, and 2 too high). That missed our marks for the diffusivities. Any other quantity here is unchecked. In tests, a still finer mesh moved barriers by up to 0.04 eV (3%) in eight cases, harder datasets at 600 eV by up to 0.01 eV (1%) in six, and a self-consistent density by as much in five. The fine mesh's own correction can be 0.2 eV (about 10%), so the path that the coarse one chose may not be quite the lowest. The cell's size wasn't tested. Relaxation volumes come from the coarse mesh, and were up to 12% off for five interstitials, and probably about 20% for copper's vacancy, though one doubtful test gave 50%. A hop that seemed to lie well under the highest had only one single point, which can miss its top.", "host": {"name": "Zr", "structure": "hexagonal close-packed", "space_group": "P6_3/mmc (194)", "r²SCAN lattice constants, Å": [3.245, 3.245, 5.156], "r²SCAN bulk modulus, under a uniform stretch with no relaxation, GPa": 96, "supercell": "96 sites, about 13 Å or more from their images"}, "values": {"migration barrier within the (0 0 1) plane, eV": {"static": {"r²SCAN": 2.27, "r²SCAN+rVV10": 2.26, "PBEsol": 1.99, "RPBE": 2.15}, "with zero-point energies": {"r²SCAN": 2.23, "r²SCAN+rVV10": 2.22, "PBEsol": 1.95, "RPBE": 2.11}}, "migration barrier in all three dimensions, eV": {"static": {"r²SCAN": 2.4, "r²SCAN+rVV10": 2.4, "PBEsol": 2.23, "RPBE": 2.28}, "with zero-point energies": {"r²SCAN": 2.37, "r²SCAN+rVV10": 2.37, "PBEsol": 2.2, "RPBE": 2.24}}, "agreement": "r²SCAN, r²SCAN+rVV10, PBEsol and RPBE put the lowest static barrier from 1.99 to 2.27 eV, a spread of 12% of r²SCAN's value.", "diffusivity in the fastest direction": {"direction, in r²SCAN at 400 °C": "within the (0 0 1) plane", "log₁₀ D, with D in m²/s": {"100 °C": {"r²SCAN": -36.4, "r²SCAN+rVV10": -36.3, "PBEsol": -32.6, "RPBE": -34.7}, "400 °C": {"r²SCAN": -22.7, "r²SCAN+rVV10": -22.7, "PBEsol": -20.7, "RPBE": -21.8}, "800 °C": {"r²SCAN": -16.4, "r²SCAN+rVV10": -16.3, "PBEsol": -15.1, "RPBE": -15.8}}, "activation energy at 400 °C, eV": {"r²SCAN": 2.28, "r²SCAN+rVV10": 2.27, "PBEsol": 1.99, "RPBE": 2.16}, "log₁₀ D₀ at 400 °C, with D₀ in m²/s": {"r²SCAN": -5.7, "r²SCAN+rVV10": -5.7, "PBEsol": -5.8, "RPBE": -5.7}}, "diffusivity in the slowest direction": {"direction, in r²SCAN at 400 °C": "along [0 0 1]", "log₁₀ D, with D in m²/s": {"100 °C": {"r²SCAN": -38.1, "r²SCAN+rVV10": -38.1, "PBEsol": -35.9, "RPBE": -36.4}, "400 °C": {"r²SCAN": -23.7, "r²SCAN+rVV10": -23.7, "PBEsol": -22.5, "RPBE": -22.8}, "800 °C": {"r²SCAN": -17.0, "r²SCAN+rVV10": -17.0, "PBEsol": -16.2, "RPBE": -16.4}}, "activation energy at 400 °C, eV": {"r²SCAN": 2.4, "r²SCAN+rVV10": 2.39, "PBEsol": 2.23, "RPBE": 2.27}, "log₁₀ D₀ at 400 °C, with D₀ in m²/s": {"r²SCAN": -5.8, "r²SCAN+rVV10": -5.8, "PBEsol": -5.8, "RPBE": -5.8}}, "log₁₀ of the permeability in the fastest direction, in atoms m⁻¹ s⁻¹": {"under CH₄ and H₂": {"100 °C": {"r²SCAN": 11.6, "r²SCAN+rVV10": 13.1, "PBEsol": 11.9, "RPBE": 8.7}, "400 °C": {"r²SCAN": 19.0, "r²SCAN+rVV10": 19.8, "PBEsol": 19.1, "RPBE": 17.4}, "800 °C": {"r²SCAN": 22.7, "r²SCAN+rVV10": 23.2, "PBEsol": 22.7, "RPBE": 21.7}}}}, "the lowest form, in r²SCAN": {"form": "The guest lies 2.27 Å from the nearest site, which is one of Zr.", "guest's nearest atoms' distances, Å": {"Zr": [2.27, 2.27, 2.27, 2.27, 2.27, 2.27]}, "guest's Bader charge, e": -2.23, "guest's Bader volume, Å³": 13.8, "quanta of the guest's vibrations, meV": [65, 66, 66], "relaxation volume, Å³": 7.7, "strain energy of the fixed cell, eV": 0.01, "atoms around the guest (x y z from it, Å)": "Zr 0.00 1.86 -1.30; Zr -1.61 -0.93 -1.30; Zr 1.61 -0.93 -1.30; Zr -1.61 0.93 1.30; Zr 1.61 0.93 1.30; Zr 0.00 -1.86 1.30; Zr -3.27 1.89 -1.32; Zr 3.27 1.89 -1.32"}, "the highest saddle for travel within the (0 0 1) plane, in r²SCAN": {"on a hop in which": "the guest moves 1.61 Å", "form": "The guest lies 1.65 Å from the nearest site, which is one of Zr.", "guest's nearest atoms' distances, Å": {"Zr": [2.17, 2.17, 2.32, 2.32, 2.65, 2.65]}, "guest's Bader charge, e": -2.06, "guest's Bader volume, Å³": 14.9, "quanta of the guest's vibrations across the path, meV": [51, 74], "relaxation volume, Å³": 5.1, "strain energy of the fixed cell, eV": 0.0, "atoms around the guest (x y z from it, Å)": "Zr 0.80 1.05 -1.72; Zr -1.31 -0.17 1.72; Zr -0.84 -1.84 -1.15; Zr 2.01 -0.19 1.15; Zr -2.27 0.86 -1.07; Zr 0.39 2.40 1.07; Zr 2.34 -2.00 -1.33; Zr 0.56 -3.03 1.33"}, "the highest saddle for travel in all three dimensions, in r²SCAN": {"on a hop in which": "the guest moves 1.88 Å", "form": "The guest lies 1.71 Å from the nearest site, which is one of Zr.", "guest's nearest atoms' distances, Å": {"Zr": [2.13, 2.13, 2.26, 2.49, 2.59]}, "guest's Bader charge, e": -1.99, "guest's Bader volume, Å³": 15.1, "quanta of the guest's vibrations across the path, meV": [50, 80], "relaxation volume, Å³": 6.3, "strain energy of the fixed cell, eV": 0.01, "atoms around the guest (x y z from it, Å)": "Zr -1.08 1.75 0.54; Zr 0.98 -1.81 0.54; Zr 0.79 0.46 -2.06; Zr -2.09 -1.20 0.63; Zr 2.21 1.28 0.48; Zr 0.64 0.37 2.99; Zr -2.47 0.52 -2.02; Zr -0.78 -2.40 -2.02"}, "path": {"about": "These hops can be repeated without end, with any steps between forms that differ by under 0.35 Å, which are taken to have no barrier and aren't listed. Energies here are r²SCAN's with the quicker settings, which can be 0.1 eV or more off, over form A, which is the lowest. A form with no energy wasn't fully relaxed in DFT, and its shape may be a learned potential's.", "forms": {"A": {"energy, eV": 0.0, "form": "The guest lies 2.27 Å from the nearest site, which is one of Zr.", "guest's nearest atoms' distances, Å": {"Zr": [2.27, 2.27, 2.27, 2.27, 2.27, 2.27]}}, "B": {"energy, eV": null, "form": "The guest lies 1.59 Å from the nearest site, which is one of Zr.", "guest's nearest atoms' distances, Å": {"Zr": [2.16, 2.16, 2.4, 2.4, 2.41, 2.41]}}}, "hops": [{"from": "A", "to": "B", "in which": "the guest moves 1.61 Å", "top, eV": 2.19}, {"from": "B", "to": "A", "in which": "the guest moves 1.61 Å", "top, eV": 2.19}]}, "run_times": ["a perfect crystal, relaxed in r²SCAN in VASP, 4 runs (2 atoms): 58 to 210 s each on 32 vCPUs (AMD EPYC, Intel Xeon).", "a perfect crystal, relaxed in PBEsol in VASP, 3 runs (2 atoms): 49 to 105 s each on 32 vCPUs (AMD EPYC).", "a perfect crystal, relaxed in RPBE in VASP, 3 runs (2 atoms): 35 to 94 s each on 32 vCPUs (AMD EPYC, Intel Xeon).", "a perfect crystal, relaxed in r²SCAN+rVV10 in VASP, 3 runs (2 atoms): 68 to 293 s each on 32 vCPUs (AMD EPYC).", "a reference gas, relaxed in r²SCAN in VASP, with its vibrations, 2 runs (2 to 5 atoms): 197 to 443 s each on 16 vCPUs (AMD EPYC).", "a reference gas, relaxed in PBEsol in VASP, with its vibrations, 2 runs (2 to 5 atoms): 195 to 223 s each on 16 vCPUs (AMD EPYC).", "a reference gas, relaxed in RPBE in VASP, with its vibrations, 2 runs (2 to 5 atoms): 90 to 269 s each on 16 vCPUs (AMD EPYC, Intel Xeon).", "a reference gas, relaxed in r²SCAN+rVV10 in VASP, with its vibrations, 2 runs (2 to 5 atoms): 550 to 2,214 s each on 16 vCPUs (AMD EPYC).", "single points in r²SCAN and r²SCAN+rVV10 in VASP, with Bader charges by critic2, and r²SCAN's levels on the fine mesh, 4 runs (96 to 97 atoms): 4,194 to 12,365 s each on 32 vCPUs (AMD EPYC, Intel Xeon).", "a PBEsol single point in VASP, on the coarse mesh, 4 runs (96 to 97 atoms): 972 to 1,603 s each on 16 vCPUs (AMD EPYC, Intel Xeon).", "a RPBE single point in VASP, on the coarse mesh, 4 runs (96 to 97 atoms): 1,160 to 4,535 s each on 16 vCPUs (AMD EPYC).", "a search for forms and paths with the learned potential PET-MAD-S 1.6, which only proposes structures (97 atoms): 373 s on 8 vCPUs (Intel Xeon).", "a search for forms and paths with the learned potential PET-OMat-S 1.0, which only proposes structures (97 atoms): 405 s on 8 vCPUs (Intel Xeon).", "the choice of the next runs, with any further paths from the learned potential PET-MAD-S 1.6, 4 runs: 2 to 3 s each on 4 vCPUs (AMD EPYC, Intel Xeon).", "a r²SCAN single point in VASP, to screen a proposed structure, 10 runs (97 atoms): 1,265 to 2,750 s each on 16 vCPUs (AMD EPYC, Intel Xeon).", "a r²SCAN relaxation in VASP, with the guest's force constants (97 atoms): 3,643 s on 32 vCPUs (AMD EPYC).", "a r²SCAN search for a saddle in VASP, with the guest's force constants and a descent to its ends, 2 runs (97 atoms): 14,071 to 14,302 s each on 32 vCPUs (AMD EPYC).", "PBEsol single points in VASP, with and without spin, 2 runs (97 atoms): 2,558 to 3,610 s each on 16 vCPUs (AMD EPYC, Intel Xeon)."]}